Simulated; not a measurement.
{"series": "added HF, on bare tetragonal SrTiO₃(001), SrO-ended", "what_changes": "the coverage", "about": "These values are gathered from the members' own records, and the series may have further members that aren't given here. A pair of members is compared in the methods that have both. The methods disagree on it if two put it in opposite orders, each by more than any stated margin, and it's otherwise too close to tell if one is within that margin. Signs are counted likewise. A percentage is null where the mean size is within the margin. Agreement between methods doesn't show that they're right.", "quantities": [{"quantity": "the mean energy of HF(g) → HF(surface, split or whole), in eV", "methods_and_checks": ["r²SCAN+rVV10, on the lowest structures that a search on learned potentials and DFT's relaxations found. A mean or a change counts from the starting surface. RPBE, rev-vdW-DF2 and HSE06 are single points on the r²SCAN+rVV10 structures and lattice, and of those only rev-vdW-DF2 has dispersion. The cell keeps the untreated lattice, so a modified layer can be strained. Energies have no zero-point, thermal or spin–orbit terms, and none is a barrier. These values haven't been checked against measurements."], "members": [{"member": "0.8 per nm², or 1/4 for each (1×1) cell of the unreconstructed face (a tetragonal cell, with twice the cubic one's area)", "note": "The added atoms lie on the surface, and break none of its back bonds. Still whole: 0 of the 1 HF.", "r²SCAN+rVV10": -2.32, "RPBE": -1.96, "rev-vdW-DF2": -2.17, "HSE06": -2.16}, {"member": "2.5 per nm², or 3/4 for each (1×1) cell of the unreconstructed face (a tetragonal cell, with twice the cubic one's area)", "note": "The added atoms lie on the surface, and break none of its back bonds. Still whole: 0 of the 3 HF.", "r²SCAN+rVV10": -2.23, "RPBE": -1.84, "rev-vdW-DF2": -2.08, "HSE06": -2.07}, {"member": "5.0 per nm², or 3/2 for each (1×1) cell of the unreconstructed face (a tetragonal cell, with twice the cubic one's area)", "note": "Back bonds broken in the cell: 7. Added atoms that lie beneath a neighbour, other than H on N, O or a halogen: 0. Atoms other than H, N, O, S and halogens that lie over 1.2 Å from the starting places that they best match: 1 Sr (up to 2.1 Å; 1 lifted by over 1.5 Å, and at most 1.9). Still whole: 0 of the 6 HF. A structure with no broken back bond, and no added atom beneath a neighbour, is within 0.01 eV for each added atom, which is too near to rank.", "r²SCAN+rVV10": -2.02, "RPBE": -1.62, "rev-vdW-DF2": -1.86, "HSE06": -1.86}, {"member": "7.4 per nm², or 9/4 for each (1×1) cell of the unreconstructed face (a tetragonal cell, with twice the cubic one's area)", "note": "Back bonds broken in the cell: 13. Added atoms that lie beneath a neighbour, other than H on N, O or a halogen: 0. Atoms other than H, N, O, S and halogens that lie over 1.2 Å from the starting places that they best match: 1 Sr (up to 1.6 Å; 1 lifted by over 1.5 Å, and at most 1.5). Still whole: 0 of the 9 HF. Formed, and still on the surface: 3 H₂O (3 bonded to an atom of the surface).", "r²SCAN+rVV10": -1.9, "RPBE": -1.51, "rev-vdW-DF2": -1.74, "HSE06": -1.71}, {"member": "9.9 per nm², or 3 for each (1×1) cell of the unreconstructed face (a tetragonal cell, with twice the cubic one's area)", "note": "Back bonds broken in the cell: 16. Added atoms that lie beneath a neighbour, other than H on N, O or a halogen: 0. Atoms other than H, N, O, S and halogens that lie over 1.2 Å from the starting places that they best match: 1 Sr (up to 1.5 Å). Still whole: 0 of the 12 HF. Formed, and still on the surface: 6 H₂O (6 bonded to an atom of the surface).", "r²SCAN+rVV10": -1.79, "RPBE": -1.39, "rev-vdW-DF2": -1.63, "HSE06": -1.59}, {"member": "14.9 per nm², or 9/2 for each (1×1) cell of the unreconstructed face (a tetragonal cell, with twice the cubic one's area)", "note": "Back bonds broken in the cell: 40. Added atoms that lie beneath a neighbour, other than H on N, O or a halogen: 10. Atoms other than H, N, O, S and halogens that lie over 1.2 Å from the starting places that they best match: 5 Sr (up to 3.2 Å; 4 lifted by over 1.5 Å, and at most 2.3). Still whole: 0 of the 18 HF. New bonds among the surface's own atoms: 2 Sr–O. Formed, and still on the surface: 8 H₂O (8 bonded to an atom of the surface).", "r²SCAN+rVV10": -1.69, "RPBE": -1.32, "rev-vdW-DF2": -1.55, "HSE06": -1.5}], "agreement": {"margin": 0.03, "all methods": {"on_each_member's_sign": {"agree": 6, "disagree": 0}, "on_each_pair's_order": {"agree": 15, "disagree": 0}}, "RPBE against r²SCAN+rVV10": {"on_each_member's_sign": {"agree": 6, "disagree": 0}, "on_each_pair's_order": {"agree": 15, "disagree": 0}, "mean_difference": 0.385, "mean_absolute_difference_as_percent_of_the_mean_size": 19.3, "mean_absolute_difference_in_changes_between_members_as_percent_of_their_mean_size": 6.3}, "rev-vdW-DF2 against r²SCAN+rVV10": {"on_each_member's_sign": {"agree": 6, "disagree": 0}, "on_each_pair's_order": {"agree": 15, "disagree": 0}, "mean_difference": 0.153, "mean_absolute_difference_as_percent_of_the_mean_size": 7.7, "mean_absolute_difference_in_changes_between_members_as_percent_of_their_mean_size": 3.1}, "HSE06 against r²SCAN+rVV10": {"on_each_member's_sign": {"agree": 6, "disagree": 0}, "on_each_pair's_order": {"agree": 15, "disagree": 0}, "mean_difference": 0.177, "mean_absolute_difference_as_percent_of_the_mean_size": 8.9, "mean_absolute_difference_in_changes_between_members_as_percent_of_their_mean_size": 7.0}}}, {"quantity": "the rise of the vacuum level over the slab's inside, in eV", "methods_and_checks": [{"for": ["0.8 per nm², or 1/4 for each (1×1) cell of the unreconstructed face (a tetragonal cell, with twice the cubic one's area)", "2.5 per nm², or 3/4 for each (1×1) cell of the unreconstructed face (a tetragonal cell, with twice the cubic one's area)"], "about": "r²SCAN+rVV10, on the lowest structures that a search on learned potentials and DFT's relaxations found. A mean or a change counts from the starting surface. RPBE, rev-vdW-DF2 and HSE06 are single points on the r²SCAN+rVV10 structures and lattice, and of those only rev-vdW-DF2 has dispersion. The cell keeps the untreated lattice, so a modified layer can be strained. Energies have no zero-point, thermal or spin–orbit terms, and none is a barrier. These values haven't been checked against measurements."}, {"for": ["5.0 per nm², or 3/2 for each (1×1) cell of the unreconstructed face (a tetragonal cell, with twice the cubic one's area)", "7.4 per nm², or 9/4 for each (1×1) cell of the unreconstructed face (a tetragonal cell, with twice the cubic one's area)", "9.9 per nm², or 3 for each (1×1) cell of the unreconstructed face (a tetragonal cell, with twice the cubic one's area)", "14.9 per nm², or 9/2 for each (1×1) cell of the unreconstructed face (a tetragonal cell, with twice the cubic one's area)"], "about": "r²SCAN+rVV10, on the lowest structures that a search on learned potentials and DFT's relaxations found. A mean or a change counts from the starting surface. RPBE, rev-vdW-DF2 and HSE06 are single points on the r²SCAN+rVV10 structures and lattice, and of those only rev-vdW-DF2 has dispersion. The cell keeps the untreated lattice, so a modified layer can be strained. Energies have no zero-point, thermal or spin–orbit terms, and none is a barrier. These values haven't been checked against measurements. A rebuilt layer's shift of levels depends on the structure that its search ended in, which all the methods share. In 76 such layers a second search moved it by a mean 22% (0.24 eV) in r²SCAN+rVV10, and by up to 2 eV, with a change of sign. It moved 78 plain overlayers' shifts by a mean 4%, and seven of those by 0.05 to 0.5 eV."}], "members": [{"member": "0.8 per nm², or 1/4 for each (1×1) cell of the unreconstructed face (a tetragonal cell, with twice the cubic one's area)", "r²SCAN+rVV10": 0.54, "RPBE": 0.53, "rev-vdW-DF2": 0.51, "HSE06": 0.56}, {"member": "2.5 per nm², or 3/4 for each (1×1) cell of the unreconstructed face (a tetragonal cell, with twice the cubic one's area)", "r²SCAN+rVV10": 1.62, "RPBE": 1.57, "rev-vdW-DF2": 1.53, "HSE06": 1.68}, {"member": "5.0 per nm², or 3/2 for each (1×1) cell of the unreconstructed face (a tetragonal cell, with twice the cubic one's area)", "r²SCAN+rVV10": 2.59, "RPBE": 2.51, "rev-vdW-DF2": 2.44, "HSE06": 2.66}, {"member": "7.4 per nm², or 9/4 for each (1×1) cell of the unreconstructed face (a tetragonal cell, with twice the cubic one's area)", "r²SCAN+rVV10": 2.58, "RPBE": 2.5, "rev-vdW-DF2": 2.42, "HSE06": 2.65}, {"member": "9.9 per nm², or 3 for each (1×1) cell of the unreconstructed face (a tetragonal cell, with twice the cubic one's area)", "r²SCAN+rVV10": 2.5, "RPBE": 2.42, "rev-vdW-DF2": 2.34, "HSE06": 2.58}, {"member": "14.9 per nm², or 9/2 for each (1×1) cell of the unreconstructed face (a tetragonal cell, with twice the cubic one's area)", "r²SCAN+rVV10": 3.1, "RPBE": 3.0, "rev-vdW-DF2": 2.95, "HSE06": 3.15}], "agreement": {"margin": 0.03, "all methods": {"on_each_member's_sign": {"agree": 6, "disagree": 0}, "on_each_pair's_order": {"agree": 14, "disagree": 0, "too_close_to_tell": 1}}, "RPBE against r²SCAN+rVV10": {"on_each_member's_sign": {"agree": 6, "disagree": 0}, "on_each_pair's_order": {"agree": 14, "disagree": 0, "too_close_to_tell": 1}, "mean_difference": -0.0667, "mean_absolute_difference_as_percent_of_the_mean_size": 3.1, "mean_absolute_difference_in_changes_between_members_as_percent_of_their_mean_size": 3.4}, "rev-vdW-DF2 against r²SCAN+rVV10": {"on_each_member's_sign": {"agree": 6, "disagree": 0}, "on_each_pair's_order": {"agree": 14, "disagree": 0, "too_close_to_tell": 1}, "mean_difference": -0.123, "mean_absolute_difference_as_percent_of_the_mean_size": 5.7, "mean_absolute_difference_in_changes_between_members_as_percent_of_their_mean_size": 5.4}, "HSE06 against r²SCAN+rVV10": {"on_each_member's_sign": {"agree": 6, "disagree": 0}, "on_each_pair's_order": {"agree": 14, "disagree": 0, "too_close_to_tell": 1}, "mean_difference": 0.0583, "mean_absolute_difference_as_percent_of_the_mean_size": 2.7, "mean_absolute_difference_in_changes_between_members_as_percent_of_their_mean_size": 2.3}}}, {"quantity": "the energy to take off SrF₂(g), in eV", "methods_and_checks": ["r²SCAN+rVV10. Each value is one local removal from the lowest structure that a search found, with ligands from within 5 Å. What stays behind was only relaxed, so a value is an upper bound, and can jump by several eV between members with the atom that was within reach and how well its hole heals. All the methods share those structures, so their agreement doesn't make such a jump a trend in etching. None has been checked against a measurement. RPBE, rev-vdW-DF2 and HSE06 are single points on the r²SCAN+rVV10 structures and lattice, and of those only rev-vdW-DF2 has dispersion. The cell keeps the untreated lattice, so a modified layer can be strained. Energies have no zero-point, thermal or spin–orbit terms, and none is a barrier."], "members": [{"member": "2.5 per nm², or 3/4 for each (1×1) cell of the unreconstructed face (a tetragonal cell, with twice the cubic one's area)", "note": "Bonds cut: 4 Sr–O and 3 Sr–F. It had 1 of its 2 ligands, and took 1 from other atoms.", "r²SCAN+rVV10": 4.78, "RPBE": 3.14, "rev-vdW-DF2": 4.35, "HSE06": 4.01}, {"member": "5.0 per nm², or 3/2 for each (1×1) cell of the unreconstructed face (a tetragonal cell, with twice the cubic one's area)", "note": "Bonds cut: 4 Sr–O and 3 Sr–F. It had 1 of its 2 ligands, and took 1 from other atoms.", "r²SCAN+rVV10": 4.39, "RPBE": 3.15, "rev-vdW-DF2": 4.02, "HSE06": 3.8}, {"member": "7.4 per nm², or 9/4 for each (1×1) cell of the unreconstructed face (a tetragonal cell, with twice the cubic one's area)", "note": "Bonds cut: 3 Sr–O and 2 Sr–F. It had 2 of its 2 ligands already.", "r²SCAN+rVV10": 4.54, "RPBE": 2.9, "rev-vdW-DF2": 4.1, "HSE06": 3.75}, {"member": "9.9 per nm², or 3 for each (1×1) cell of the unreconstructed face (a tetragonal cell, with twice the cubic one's area)", "note": "Bonds cut: 5 Sr–O and 2 Sr–F. It had 2 of its 2 ligands already.", "r²SCAN+rVV10": 4.65, "RPBE": 2.92, "rev-vdW-DF2": 4.13, "HSE06": 3.75}, {"member": "14.9 per nm², or 9/2 for each (1×1) cell of the unreconstructed face (a tetragonal cell, with twice the cubic one's area)", "note": "Bonds cut: 3 Sr–O and 6 Sr–F. It had 2 of its 2 ligands, but by the net change it left 1 of those behind, and took 1 from other atoms.", "r²SCAN+rVV10": 4.7, "RPBE": 3.11, "rev-vdW-DF2": 4.3, "HSE06": 3.9}], "agreement": {"margin": 0.03, "all methods": {"on_each_member's_sign": {"agree": 5, "disagree": 0}, "on_each_pair's_order": {"agree": 4, "disagree": 3, "too_close_to_tell": 3}}, "RPBE against r²SCAN+rVV10": {"on_each_member's_sign": {"agree": 5, "disagree": 0}, "on_each_pair's_order": {"agree": 4, "disagree": 3, "too_close_to_tell": 3}, "mean_difference": -1.57, "mean_absolute_difference_as_percent_of_the_mean_size": 34.0, "mean_absolute_difference_in_changes_between_members_as_percent_of_their_mean_size": 109.6}, "rev-vdW-DF2 against r²SCAN+rVV10": {"on_each_member's_sign": {"agree": 5, "disagree": 0}, "on_each_pair's_order": {"agree": 9, "disagree": 0, "too_close_to_tell": 1}, "mean_difference": -0.432, "mean_absolute_difference_as_percent_of_the_mean_size": 9.4, "mean_absolute_difference_in_changes_between_members_as_percent_of_their_mean_size": 36.2}, "HSE06 against r²SCAN+rVV10": {"on_each_member's_sign": {"agree": 5, "disagree": 0}, "on_each_pair's_order": {"agree": 7, "disagree": 2, "too_close_to_tell": 1}, "mean_difference": -0.77, "mean_absolute_difference_as_percent_of_the_mean_size": 16.7, "mean_absolute_difference_in_changes_between_members_as_percent_of_their_mean_size": 69.1}}}, {"quantity": "the energy to take off H₂O(g), in eV", "methods_and_checks": ["r²SCAN+rVV10. Each value is one local removal from the lowest structure that a search found, with ligands from within 5 Å. What stays behind was only relaxed, so a value is an upper bound, and can jump by several eV between members with the atom that was within reach and how well its hole heals. All the methods share those structures, so their agreement doesn't make such a jump a trend in etching. None has been checked against a measurement. RPBE, rev-vdW-DF2 and HSE06 are single points on the r²SCAN+rVV10 structures and lattice, and of those only rev-vdW-DF2 has dispersion. The cell keeps the untreated lattice, so a modified layer can be strained. Energies have no zero-point, thermal or spin–orbit terms, and none is a barrier."], "members": [{"member": "2.5 per nm², or 3/4 for each (1×1) cell of the unreconstructed face (a tetragonal cell, with twice the cubic one's area)", "note": "Bonds cut: 1 Ti–O, 2 Sr–O and 1 O–H. It had 1 of its 2 ligands, and took 1 from other atoms.", "r²SCAN+rVV10": 1.85, "RPBE": 1.18, "rev-vdW-DF2": 1.71, "HSE06": 1.59}, {"member": "5.0 per nm², or 3/2 for each (1×1) cell of the unreconstructed face (a tetragonal cell, with twice the cubic one's area)", "note": "Bonds cut: 1 Ti–O, 2 Sr–O and 1 O–H. It had 1 of its 2 ligands, and took 1 from other atoms.", "r²SCAN+rVV10": 1.37, "RPBE": 0.92, "rev-vdW-DF2": 1.23, "HSE06": 1.19}, {"member": "7.4 per nm², or 9/4 for each (1×1) cell of the unreconstructed face (a tetragonal cell, with twice the cubic one's area)", "note": "Bonds cut: 2 Sr–O. It had 2 of its 2 ligands already.", "r²SCAN+rVV10": 1.12, "RPBE": 0.45, "rev-vdW-DF2": 0.97, "HSE06": 0.79}, {"member": "9.9 per nm², or 3 for each (1×1) cell of the unreconstructed face (a tetragonal cell, with twice the cubic one's area)", "note": "Bonds cut: 1 Sr–O. It had 2 of its 2 ligands already.", "r²SCAN+rVV10": 1.0, "RPBE": 0.25, "rev-vdW-DF2": 0.83, "HSE06": 0.63}, {"member": "14.9 per nm², or 9/2 for each (1×1) cell of the unreconstructed face (a tetragonal cell, with twice the cubic one's area)", "note": "Bonds cut: 2 Sr–O. It had 2 of its 2 ligands already.", "r²SCAN+rVV10": 1.05, "RPBE": 0.41, "rev-vdW-DF2": 0.89, "HSE06": 0.74}], "agreement": {"margin": 0.03, "all methods": {"on_each_member's_sign": {"agree": 5, "disagree": 0}, "on_each_pair's_order": {"agree": 10, "disagree": 0}}, "RPBE against r²SCAN+rVV10": {"on_each_member's_sign": {"agree": 5, "disagree": 0}, "on_each_pair's_order": {"agree": 10, "disagree": 0}, "mean_difference": -0.636, "mean_absolute_difference_as_percent_of_the_mean_size": 49.8, "mean_absolute_difference_in_changes_between_members_as_percent_of_their_mean_size": 31.2}, "rev-vdW-DF2 against r²SCAN+rVV10": {"on_each_member's_sign": {"agree": 5, "disagree": 0}, "on_each_pair's_order": {"agree": 10, "disagree": 0}, "mean_difference": -0.152, "mean_absolute_difference_as_percent_of_the_mean_size": 11.9, "mean_absolute_difference_in_changes_between_members_as_percent_of_their_mean_size": 4.0}, "HSE06 against r²SCAN+rVV10": {"on_each_member's_sign": {"agree": 5, "disagree": 0}, "on_each_pair's_order": {"agree": 10, "disagree": 0}, "mean_difference": -0.29, "mean_absolute_difference_as_percent_of_the_mean_size": 22.7, "mean_absolute_difference_in_changes_between_members_as_percent_of_their_mean_size": 22.3}}}, {"quantity": "the energy to take off TiF₄(g), in eV", "methods_and_checks": ["r²SCAN+rVV10. Each value is one local removal from the lowest structure that a search found, with ligands from within 5 Å. What stays behind was only relaxed, so a value is an upper bound, and can jump by several eV between members with the atom that was within reach and how well its hole heals. All the methods share those structures, so their agreement doesn't make such a jump a trend in etching. None has been checked against a measurement. RPBE, rev-vdW-DF2 and HSE06 are single points on the r²SCAN+rVV10 structures and lattice, and of those only rev-vdW-DF2 has dispersion. The cell keeps the untreated lattice, so a modified layer can be strained. Energies have no zero-point, thermal or spin–orbit terms, and none is a barrier."], "members": [{"member": "7.4 per nm², or 9/4 for each (1×1) cell of the unreconstructed face (a tetragonal cell, with twice the cubic one's area)", "note": "Bonds cut: 6 Ti–O and 8 Sr–F. It had none of its 4 ligands, and took 4 from other atoms.", "r²SCAN+rVV10": 5.79, "RPBE": 3.81, "rev-vdW-DF2": 5.22, "HSE06": 4.85}, {"member": "9.9 per nm², or 3 for each (1×1) cell of the unreconstructed face (a tetragonal cell, with twice the cubic one's area)", "note": "Bonds cut: 6 Ti–O and 8 Sr–F. It had none of its 4 ligands, and took 4 from other atoms.", "r²SCAN+rVV10": 5.81, "RPBE": 3.57, "rev-vdW-DF2": 5.17, "HSE06": 4.78}, {"member": "14.9 per nm², or 9/2 for each (1×1) cell of the unreconstructed face (a tetragonal cell, with twice the cubic one's area)", "note": "Bonds cut: 5 Ti–O, 8 Sr–F and 2 Ti–F. It had 1 of its 4 ligands, and took 3 from other atoms.", "r²SCAN+rVV10": 6.43, "RPBE": 3.18, "rev-vdW-DF2": 5.5, "HSE06": 4.92}], "agreement": {"margin": 0.03, "all methods": {"on_each_member's_sign": {"agree": 3, "disagree": 0}, "on_each_pair's_order": {"agree": 0, "disagree": 2, "too_close_to_tell": 1}}, "RPBE against r²SCAN+rVV10": {"on_each_member's_sign": {"agree": 3, "disagree": 0}, "on_each_pair's_order": {"agree": 0, "disagree": 2, "too_close_to_tell": 1}, "mean_difference": -2.49, "mean_absolute_difference_as_percent_of_the_mean_size": 41.4, "mean_absolute_difference_in_changes_between_members_as_percent_of_their_mean_size": 198.4}, "rev-vdW-DF2 against r²SCAN+rVV10": {"on_each_member's_sign": {"agree": 3, "disagree": 0}, "on_each_pair's_order": {"agree": 2, "disagree": 0, "too_close_to_tell": 1}, "mean_difference": -0.713, "mean_absolute_difference_as_percent_of_the_mean_size": 11.9, "mean_absolute_difference_in_changes_between_members_as_percent_of_their_mean_size": 56.2}, "HSE06 against r²SCAN+rVV10": {"on_each_member's_sign": {"agree": 3, "disagree": 0}, "on_each_pair's_order": {"agree": 2, "disagree": 0, "too_close_to_tell": 1}, "mean_difference": -1.16, "mean_absolute_difference_as_percent_of_the_mean_size": 19.3, "mean_absolute_difference_in_changes_between_members_as_percent_of_their_mean_size": 89.1}}}]}